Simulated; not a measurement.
{"series": "Grain boundaries in MoSi2 (C11b): symmetric tilt about [1-10]", "what_changes": "the tilt angle, which is 0° on (001)", "about": "These values are gathered from the members' own records, and the series may have further members that aren't given here. A pair of members is compared in the methods that have both. The methods disagree on it if two put it in opposite orders, each by more than any stated margin, and it's otherwise too close to tell if one is within that margin. Signs are counted likewise. A percentage is null where the mean size is within the margin. Agreement between methods doesn't show that they're right.", "quantities": [{"quantity": "the boundary's energy, in J/m²", "methods_and_checks": [{"for": ["38°, (1 1 10)[1-10] symmetric tilt boundary", "47°, (118)[1-10] symmetric tilt boundary", "60°, (116)[1-10] symmetric tilt boundary", "69°, (115)[1-10] symmetric tilt boundary", "82°, (114)[1-10] symmetric tilt boundary", "92°, (3 3 10)[1-10] symmetric tilt boundary", "98°, (113)[1-10] symmetric tilt boundary", "120°, (112)[1-10] symmetric tilt boundary", "138°, (334)[1-10] symmetric tilt boundary", "148°, (111)[1-10] symmetric tilt boundary", "158°, (332)[1-10] symmetric tilt boundary", "164°, (221)[1-10] symmetric tilt boundary"], "about": "DFT at 0 K in the DFT code, on the lowest form that a search with potentials found, but for any that was set aside. r²SCAN relaxed it, and PBEsol and RPBE are single points, scaled to their own bulk volumes. The boundary has the crystal's own composition. The parted faces keep the boundary's repeat, with no larger reconstruction, and may keep part of the boundary. A larger repeat or a further search may find a weaker cut. Our energies of conducting compounds' boundaries have no lab check, as we found no usable measurement."}, {"for": ["105°, (338)[1-10] symmetric tilt boundary"], "about": "DFT at 0 K in the DFT code, on the lowest form that a search with potentials found, but for any that was set aside. r²SCAN relaxed it, and PBEsol and RPBE are single points, scaled to their own bulk volumes. The boundary has the crystal's own composition. The parted faces keep the boundary's repeat, or a small multiple of it, with no larger reconstruction, and may keep part of the boundary. A larger repeat or a further search may find a weaker cut. Our energies of conducting compounds' boundaries have no lab check, as we found no usable measurement."}], "members": [{"member": "38°, (1 1 10)[1-10] symmetric tilt boundary", "r²SCAN": 2.257, "PBEsol": 2.22, "RPBE": 2.018}, {"member": "47°, (118)[1-10] symmetric tilt boundary", "r²SCAN": 2.229, "PBEsol": 2.172, "RPBE": 1.97}, {"member": "60°, (116)[1-10] symmetric tilt boundary", "r²SCAN": 1.247, "PBEsol": 1.183, "RPBE": 1.083}, {"member": "69°, (115)[1-10] symmetric tilt boundary", "r²SCAN": 2.094, "PBEsol": 2.052, "RPBE": 1.866}, {"member": "82°, (114)[1-10] symmetric tilt boundary", "r²SCAN": 1.928, "PBEsol": 1.957, "RPBE": 1.763}, {"member": "92°, (3 3 10)[1-10] symmetric tilt boundary", "r²SCAN": 2.163, "PBEsol": 2.2, "RPBE": 1.973}, {"member": "98°, (113)[1-10] symmetric tilt boundary", "r²SCAN": 2.186, "PBEsol": 2.167, "RPBE": 1.95}, {"member": "105°, (338)[1-10] symmetric tilt boundary", "r²SCAN": 2.381, "PBEsol": 2.324, "RPBE": 2.106}, {"member": "120°, (112)[1-10] symmetric tilt boundary", "r²SCAN": 1.623, "PBEsol": 1.715, "RPBE": 1.503}, {"member": "138°, (334)[1-10] symmetric tilt boundary", "r²SCAN": 2.144, "PBEsol": 2.168, "RPBE": 1.933}, {"member": "148°, (111)[1-10] symmetric tilt boundary", "r²SCAN": 2.078, "PBEsol": 2.053, "RPBE": 1.834}, {"member": "158°, (332)[1-10] symmetric tilt boundary", "r²SCAN": 1.842, "PBEsol": 1.829, "RPBE": 1.656}, {"member": "164°, (221)[1-10] symmetric tilt boundary", "r²SCAN": 1.814, "PBEsol": 1.768, "RPBE": 1.602}], "agreement": {"margin": 0.02, "all methods": {"on_each_member's_sign": {"agree": 13, "disagree": 0}, "on_each_pair's_order": {"agree": 70, "disagree": 2, "too_close_to_tell": 6}}, "PBEsol against r²SCAN": {"on_each_member's_sign": {"agree": 13, "disagree": 0}, "on_each_pair's_order": {"agree": 70, "disagree": 2, "too_close_to_tell": 6}, "mean_difference": -0.0137, "mean_absolute_difference_as_percent_of_the_mean_size": 2.1, "mean_absolute_difference_in_changes_between_members_as_percent_of_their_mean_size": 15.4}, "RPBE against r²SCAN": {"on_each_member's_sign": {"agree": 13, "disagree": 0}, "on_each_pair's_order": {"agree": 72, "disagree": 1, "too_close_to_tell": 5}, "mean_difference": -0.21, "mean_absolute_difference_as_percent_of_the_mean_size": 10.5, "mean_absolute_difference_in_changes_between_members_as_percent_of_their_mean_size": 15.1}}}, {"quantity": "the work of separation, in J/m²", "methods_and_checks": [{"for": ["38°, (1 1 10)[1-10] symmetric tilt boundary", "47°, (118)[1-10] symmetric tilt boundary", "60°, (116)[1-10] symmetric tilt boundary", "69°, (115)[1-10] symmetric tilt boundary", "82°, (114)[1-10] symmetric tilt boundary", "92°, (3 3 10)[1-10] symmetric tilt boundary", "98°, (113)[1-10] symmetric tilt boundary", "120°, (112)[1-10] symmetric tilt boundary", "138°, (334)[1-10] symmetric tilt boundary", "148°, (111)[1-10] symmetric tilt boundary", "158°, (332)[1-10] symmetric tilt boundary", "164°, (221)[1-10] symmetric tilt boundary"], "about": "DFT at 0 K in the DFT code, on the lowest form that a search with potentials found, but for any that was set aside. r²SCAN relaxed it, and PBEsol and RPBE are single points, scaled to their own bulk volumes. The boundary has the crystal's own composition. The parted faces keep the boundary's repeat, with no larger reconstruction, and may keep part of the boundary. A larger repeat or a further search may find a weaker cut. Our energies of conducting compounds' boundaries have no lab check, as we found no usable measurement."}, {"for": ["105°, (338)[1-10] symmetric tilt boundary"], "about": "DFT at 0 K in the DFT code, on the lowest form that a search with potentials found, but for any that was set aside. r²SCAN relaxed it, and PBEsol and RPBE are single points, scaled to their own bulk volumes. The boundary has the crystal's own composition. The parted faces keep the boundary's repeat, or a small multiple of it, with no larger reconstruction, and may keep part of the boundary. A larger repeat or a further search may find a weaker cut. Our energies of conducting compounds' boundaries have no lab check, as we found no usable measurement."}], "members": [{"member": "38°, (1 1 10)[1-10] symmetric tilt boundary", "r²SCAN": 2.96, "PBEsol": 3.36, "RPBE": 2.54}, {"member": "47°, (118)[1-10] symmetric tilt boundary", "r²SCAN": 3.04, "PBEsol": 3.47, "RPBE": 2.61}, {"member": "60°, (116)[1-10] symmetric tilt boundary", "r²SCAN": 3.97, "PBEsol": 4.36, "RPBE": 3.43}, {"member": "69°, (115)[1-10] symmetric tilt boundary", "r²SCAN": 3.26, "PBEsol": 3.69, "RPBE": 2.8}, {"member": "82°, (114)[1-10] symmetric tilt boundary", "r²SCAN": 3.55, "PBEsol": 3.89, "RPBE": 3.02}, {"member": "92°, (3 3 10)[1-10] symmetric tilt boundary", "r²SCAN": 3.31, "PBEsol": 3.68, "RPBE": 2.81}, {"member": "98°, (113)[1-10] symmetric tilt boundary", "r²SCAN": 3.18, "PBEsol": 3.6, "RPBE": 2.72}, {"member": "105°, (338)[1-10] symmetric tilt boundary", "r²SCAN": 2.93, "PBEsol": 3.37, "RPBE": 2.52}, {"member": "120°, (112)[1-10] symmetric tilt boundary", "r²SCAN": 3.45, "PBEsol": 3.83, "RPBE": 2.93}, {"member": "138°, (334)[1-10] symmetric tilt boundary", "r²SCAN": 2.94, "PBEsol": 3.32, "RPBE": 2.51}, {"member": "148°, (111)[1-10] symmetric tilt boundary", "r²SCAN": 2.98, "PBEsol": 3.37, "RPBE": 2.59}, {"member": "158°, (332)[1-10] symmetric tilt boundary", "r²SCAN": 3.01, "PBEsol": 3.4, "RPBE": 2.59}, {"member": "164°, (221)[1-10] symmetric tilt boundary", "r²SCAN": 3.06, "PBEsol": 3.44, "RPBE": 2.67}], "agreement": {"margin": 0.04, "all methods": {"on_each_member's_sign": {"agree": 13, "disagree": 0}, "on_each_pair's_order": {"agree": 64, "disagree": 0, "too_close_to_tell": 14}}, "PBEsol against r²SCAN": {"on_each_member's_sign": {"agree": 13, "disagree": 0}, "on_each_pair's_order": {"agree": 65, "disagree": 0, "too_close_to_tell": 13}, "mean_difference": 0.395, "mean_absolute_difference_as_percent_of_the_mean_size": 12.3, "mean_absolute_difference_in_changes_between_members_as_percent_of_their_mean_size": 9.8}, "RPBE against r²SCAN": {"on_each_member's_sign": {"agree": 13, "disagree": 0}, "on_each_pair's_order": {"agree": 68, "disagree": 0, "too_close_to_tell": 10}, "mean_difference": -0.454, "mean_absolute_difference_as_percent_of_the_mean_size": 14.2, "mean_absolute_difference_in_changes_between_members_as_percent_of_their_mean_size": 18.6}}}, {"quantity": "the excess volume, in Å³/Å²", "methods_and_checks": [{"for": ["38°, (1 1 10)[1-10] symmetric tilt boundary", "47°, (118)[1-10] symmetric tilt boundary", "60°, (116)[1-10] symmetric tilt boundary", "69°, (115)[1-10] symmetric tilt boundary", "82°, (114)[1-10] symmetric tilt boundary", "92°, (3 3 10)[1-10] symmetric tilt boundary", "98°, (113)[1-10] symmetric tilt boundary", "120°, (112)[1-10] symmetric tilt boundary", "138°, (334)[1-10] symmetric tilt boundary", "148°, (111)[1-10] symmetric tilt boundary", "158°, (332)[1-10] symmetric tilt boundary", "164°, (221)[1-10] symmetric tilt boundary"], "about": "DFT at 0 K in the DFT code, on the lowest form that a search with potentials found, but for any that was set aside. r²SCAN relaxed it, and PBEsol and RPBE are single points, scaled to their own bulk volumes. The boundary has the crystal's own composition. The parted faces keep the boundary's repeat, with no larger reconstruction, and may keep part of the boundary. A larger repeat or a further search may find a weaker cut. Our energies of conducting compounds' boundaries have no lab check, as we found no usable measurement."}, {"for": ["105°, (338)[1-10] symmetric tilt boundary"], "about": "DFT at 0 K in the DFT code, on the lowest form that a search with potentials found, but for any that was set aside. r²SCAN relaxed it, and PBEsol and RPBE are single points, scaled to their own bulk volumes. The boundary has the crystal's own composition. The parted faces keep the boundary's repeat, or a small multiple of it, with no larger reconstruction, and may keep part of the boundary. A larger repeat or a further search may find a weaker cut. Our energies of conducting compounds' boundaries have no lab check, as we found no usable measurement."}], "members": [{"member": "38°, (1 1 10)[1-10] symmetric tilt boundary", "r²SCAN": 0.29}, {"member": "47°, (118)[1-10] symmetric tilt boundary", "r²SCAN": 0.3}, {"member": "60°, (116)[1-10] symmetric tilt boundary", "r²SCAN": 0.15}, {"member": "69°, (115)[1-10] symmetric tilt boundary", "r²SCAN": 0.25}, {"member": "82°, (114)[1-10] symmetric tilt boundary", "r²SCAN": 0.18}, {"member": "92°, (3 3 10)[1-10] symmetric tilt boundary", "r²SCAN": 0.26}, {"member": "98°, (113)[1-10] symmetric tilt boundary", "r²SCAN": 0.45}, {"member": "105°, (338)[1-10] symmetric tilt boundary", "r²SCAN": 0.4}, {"member": "120°, (112)[1-10] symmetric tilt boundary", "r²SCAN": 0.39}, {"member": "138°, (334)[1-10] symmetric tilt boundary", "r²SCAN": 0.39}, {"member": "148°, (111)[1-10] symmetric tilt boundary", "r²SCAN": 0.29}, {"member": "158°, (332)[1-10] symmetric tilt boundary", "r²SCAN": 0.21}, {"member": "164°, (221)[1-10] symmetric tilt boundary", "r²SCAN": 0.19}]}]}